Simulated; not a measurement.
{"material": "I4₁/amd Sn(100) on Fm-3m BaO(100)", "family": "metals on semiconductors and insulators", "design": {"substrate": "BaO", "film": "Sn", "fit": 1}, "method": "One abrupt interface between two stoichiometric slabs in vacuum, at 0 K, with the film strained to the substrate. Indices are on the axes of each space group's standard setting. Each crystal was relaxed beforehand in r²SCAN+rVV10 in VASP. The learned potential PET-MAD ranked its faces and endings, and with D3 chose the arrangement, and but for magnetic metals and some other magnets set the film's thinning and inner displacements and each slab's far face, which DFT holds as they are. r²SCAN+rVV10 in our DFT code (PAW, 480 eV, dipole correction) relaxed up to 6 Å on each side of the interface, and the same atoms of each slab alone, for up to three pairs of endings. The values are those of the pair with the highest work of separation less the cost of its two cuts, which is the potential's less what the bare slabs gain in DFT. Band edges are those of the unstrained bulk crystals in HSE06, plus any spin–orbit shift from r²SCAN in VASP, lined up by the atoms' potentials in each slab's middle, and followed to the interface along any field there.", "check_against_measurements": {"summary": "The barriers were compared with published measurements on 249 pairs, whatever face was measured and with a pair's two barriers related by its measured gap, and were 0.45 eV off for electrons and 0.53 for holes (root mean square), with the largest misses on wide gaps. Their differences between two substrates under one metal beat predicting none, though for electrons only narrowly without the gaps of over 5 eV, but those between two metals on one substrate didn't: they were 0.44 eV off against 0.38, though 70% of those measured at 0.2 eV or more had the right sign. The works were compared with those of 62 pairs, mostly from liquid drops on ceramics or glass and then raised by 28% (the median by which the solid metals' calculated surface energies exceed their liquids' measured surface tensions), and were 0.76 J/m² too high on average, most of all on nitrides, SiC and diamond, and their differences were worse than predicting none (1.04 against 0.54 J/m²). The dipole is unchecked. Where two metals' barriers were calculated to differ by 0.65 eV or more, the measured difference was typically a third of that, so a ranking of metals is the calculation's, and may not hold in real contacts. The 25 electron barriers that were calculated at 0.6 eV or less, with 1.5 eV or more for holes, were 0.5 eV too low on average. About a fifth of the library was added after this comparison: most of its magnets, ordered alloys and semimetals, every crystal of over 24 atoms, and those with Pr, Nd or a noble gas. Eleven electron barriers with those metals, seven of them Cr's, were then 0.77 eV off, or 0.43 without Cr on BN, which was 2.2 eV too low. Three more were stopped unfinished.", "properties": {"electron barrier": {"bar": "missed, with an error in a change of substrate of 0.63 eV, against a bar of 0.40 and 1.31 for predicting no change", "least_change_taken_as_resolved": "0.65 eV"}, "hole barrier": {"bar": "missed, with an error in a change of substrate of 0.80 eV, against a bar of 0.40 and 1.71 for predicting no change", "least_change_taken_as_resolved": "0.8 eV"}}, "failed": {"a barrier's change between two metals on one substrate": "an error of 0.44 eV, against a bar of 0.40 and 0.38 for predicting no change", "work of separation": "an error in a change of 1.04 J/m², against a bar of 0.45 and 0.54 for predicting no change"}}, "known_limit": "Against measurements of liquid metals on crystals with a gap, this method's works of separation did worse than predicting no change. They are those of ideal, clean faces, and can be many times the measured ones, above all on diamond, SiC and nitrides. Our DFT code often warns that a k-mesh, which is shifted off Γ, lacks the crystal's symmetry. For 107 bulk crystals with that warning, the HSE06 gaps were within 0.1 eV of VASP's. Its effect on the slabs is untested.", "warnings": ["Nothing tests how far the two crystals would react in time, or whether this interface could be grown. Other faces, endings or oxygen contents can give very different values."], "caution": "Some of these results are doubtful; see the notes after them.", "substrate": {"formula": "BaO", "space_group": "Fm-3m", "lattice_lengths_A": [5.516, 5.516, 5.516], "face": "(100)", "cells_in_the_ending": 1, "outer_planes_before_relaxing": "BaO, BaO at 2.8 Å", "on_the_relaxed_bare_face": "each element's outermost atom lies at a depth of 0.0 Å for Ba and 0.1 Å for O", "hse06_gap_eV": 3.23, "r2scan_rvv10_gap_without_spin_orbit_coupling_eV": 2.27, "spin_orbit_coupling_included": true, "bare_ionisation_energy_eV": 4.07, "bare_electron_affinity_eV": 0.85}, "film": {"formula": "Sn", "space_group": "I4_1/amd", "lattice_lengths_A": [5.836, 5.836, 3.185], "face": "(100)", "cells_in_the_ending": 1, "outer_planes_before_relaxing": "Sn₂, Sn₂ at 2.9 Å", "note": "The lattice lengths are the unstrained crystal's, and the bare levels the strained film's.", "bare_work_function_eV": 4.1}, "fit": "5 cells of Sn(100) on 6 of BaO(100), with [01-2] along [01-3], in 91.3 Å² and 124 atoms; the film is strained by +1.6% and −3.3% in the plane and +1.4% along its normal", "values": {"electron_barrier_eV": 1.51, "hole_barrier_eV": 1.71, "work_of_separation_J_per_m2": 0.63, "shortest_distance_across_A": 2.05, "interface_dipole_eV": 1.74}, "standard_errors": {}, "definitions": {"electron_barrier_eV": "The substrate's conduction edge less the Fermi level.", "hole_barrier_eV": "The Fermi level less the substrate's valence edge.", "work_of_separation_J_per_m2": "The energy to part the interface into two relaxed slabs, with the film still strained.", "shortest_distance_across_A": "The shortest distance between an atom of the substrate and one of the film.", "interface_dipole_eV": "How far joining raises the film's levels against the substrate's, from where a common vacuum level puts them."}, "search": ["the learned potential PET-MAD, with D3's dispersion, relaxed 32 placings, and has a work of separation of 0.62 J/m² for this one", "BaO ends, before relaxing and in one cell of its face, in BaO, BaO at 2.8 Å", "Sn ends, before relaxing and in one cell of its face, in Sn₂, Sn₂ at 2.9 Å"], "other_endings": [], "bonding": "shortest distance across 2.05 Å (Sn–O, the film's atom first); contacts within 1.17 times their covalent radii and 0.7 Å of both atoms' shortest: Sn–O 1.1 per nm² at 2.05 Å, Sn–Ba 11.0 per nm² at 3.66–4.10 Å", "structure": {"cell_A": [[3.901, 7.801, 0.0], [-7.801, 7.801, 0.0], [0.0, 0.0, 43.2]], "symbols": "Ba O Ba O Ba O Ba O Ba O Ba O Ba O Ba O Ba O Ba O Ba O Ba O Ba O Ba O Ba O Ba O Ba O Ba O Ba O Ba O Ba O Ba O Ba O Ba O Ba O Ba O Ba O Ba O Ba O Ba O Ba O Ba O Ba O Ba O Ba O Ba O Ba O Ba O Ba O Ba O Ba O Ba O Sn Sn Sn Sn Sn Sn Sn Sn Sn Sn Sn Sn Sn Sn Sn Sn Sn Sn Sn Sn Sn Sn Sn Sn Sn Sn Sn Sn Sn Sn Sn Sn Sn Sn Sn Sn Sn Sn Sn Sn", "substrate_atoms": 84, "positions_from_the_learned_potential_A": [[-3.9, 7.8, 7.14], [-1.96, 5.84, 7.28], [-1.95, 5.85, 9.87], [-3.91, 7.81, 9.81], [-3.9, 7.8, 12.65], [-1.95, 5.85, 12.65], [-1.95, 5.85, 15.41], [-3.9, 7.8, 15.41], [-3.9, 7.8, 18.17], [-1.95, 5.85, 18.17], [-1.98, 5.85, 20.94], [-3.9, 7.8, 20.94], [-3.98, 4.01, 23.78], [-1.91, 5.82, 23.48], [-3.9, 11.7, 7.14], [-1.96, 9.74, 7.28], [-1.95, 9.76, 9.87], [-3.91, 11.71, 9.81], [-3.9, 11.7, 12.65], [-1.95, 9.75, 12.65], [-1.95, 9.75, 15.41], [-3.9, 11.7, 15.41], [-3.9, 11.7, 18.17], [-1.95, 9.75, 18.17], [-1.96, 9.76, 20.94], [-3.89, 11.72, 20.94], [-3.93, 7.87, 23.76], [-1.9, 9.74, 23.48], [-3.9, 15.6, 7.14], [-1.96, 13.64, 7.28], [-5.85, 5.85, 9.87], [3.89, 7.81, 9.81], [3.9, 7.8, 12.65], [-1.95, 13.65, 12.65], [-1.95, 13.65, 15.41], [3.9, 7.8, 15.41], [3.9, 7.8, 18.17], [-1.95, 13.65, 18.17], [-5.84, 5.84, 20.91], [3.87, 7.83, 21.0], [-3.91, 11.67, 23.75], [-5.8, 5.87, 23.47], [-0.0, 3.9, 7.14], [-5.86, 9.74, 7.28], [-5.85, 9.76, 9.87], [-0.01, 3.9, 9.81], [0.0, 3.9, 12.65], [-5.85, 9.75, 12.65], [-5.85, 9.75, 15.41], [0.0, 3.9, 15.41], [0.0, 3.9, 18.17], [-5.85, 9.75, 18.17], [-5.85, 9.75, 20.94], [-0.04, 3.87, 21.0], [-3.8, 15.46, 23.72], [-5.79, 9.77, 23.48], [-0.0, 7.8, 7.14], [1.95, 5.84, 7.28], [1.95, 5.85, 9.87], [-0.01, 7.81, 9.81], [0.0, 7.8, 12.65], [1.95, 5.85, 12.65], [1.95, 5.85, 15.41], [0.0, 7.8, 15.41], [0.0, 7.8, 18.17], [1.95, 5.85, 18.17], [1.96, 5.85, 20.93], [0.04, 7.84, 21.0], [0.11, 4.01, 23.73], [2.01, 5.84, 23.47], [-0.0, 11.7, 7.14], [1.95, 9.74, 7.28], [-1.95, 1.95, 9.87], [-0.01, 11.71, 9.81], [-3.9, 3.9, 12.65], [1.95, 9.75, 12.65], [1.95, 9.75, 15.41], [-3.9, 3.9, 15.41], [-0.0, 11.7, 18.17], [1.95, 9.75, 18.17], [-1.95, 1.96, 21.0], [-3.86, 3.88, 20.99], [-0.15, 7.74, 23.72], [-1.91, 1.95, 24.02], [2.47, 8.45, 36.06], [0.88, 3.3, 36.06], [0.92, 2.94, 33.1], [2.42, 8.8, 33.1], [2.46, 8.42, 30.18], [0.86, 3.34, 30.12], [0.95, 2.86, 27.18], [2.08, 9.55, 26.07], [-4.55, 13.13, 36.06], [-6.15, 7.98, 36.06], [-6.1, 7.62, 33.1], [-4.6, 13.48, 33.1], [-4.52, 13.05, 30.13], [-6.18, 8.02, 30.12], [-6.17, 7.65, 27.22], [-4.65, 13.5, 27.22], [-3.77, 10.01, 36.06], [-1.47, 12.66, 36.06], [-1.42, 12.3, 33.1], [-3.82, 10.36, 33.1], [-3.77, 9.94, 30.14], [-1.46, 12.7, 30.16], [-1.46, 12.42, 27.24], [-3.83, 10.48, 27.24], [-2.99, 6.89, 36.06], [-0.69, 9.54, 36.06], [-0.64, 9.18, 33.1], [-3.04, 7.24, 33.1], [-2.98, 6.85, 30.16], [-0.69, 9.59, 30.1], [-0.79, 9.21, 27.17], [-3.13, 7.27, 27.27], [-2.21, 3.77, 36.06], [0.1, 6.42, 36.06], [0.14, 6.06, 33.1], [-2.26, 4.12, 33.1], [-2.18, 3.68, 30.1], [0.07, 6.47, 30.13], [0.19, 6.18, 27.22], [-2.23, 4.41, 27.26]], "relaxed_positions_A": [[-3.9, 7.8, 7.14], [-1.96, 5.84, 7.28], [-1.95, 5.85, 9.87], [-3.91, 7.81, 9.81], [-3.9, 7.8, 12.65], [-1.95, 5.85, 12.65], [-1.95, 5.85, 15.41], [-3.9, 7.8, 15.41], [-3.9, 7.8, 18.17], [-1.95, 5.85, 18.17], [-1.97, 5.84, 20.93], [-3.9, 7.79, 21.0], [-3.97, 3.98, 23.75], [-1.94, 5.83, 23.49], [-3.9, 11.7, 7.14], [-1.96, 9.74, 7.28], [-1.95, 9.76, 9.87], [-3.91, 11.71, 9.81], [-3.9, 11.7, 12.65], [-1.95, 9.75, 12.65], [-1.95, 9.75, 15.41], [-3.9, 11.7, 15.41], [-3.9, 11.7, 18.17], [-1.95, 9.75, 18.17], [-1.95, 9.75, 20.93], [-3.89, 11.71, 21.0], [-3.91, 7.84, 23.72], [-1.92, 9.73, 23.49], [-3.9, 15.6, 7.14], [-1.96, 13.64, 7.28], [-5.85, 5.85, 9.87], [3.89, 7.81, 9.81], [3.9, 7.8, 12.65], [-1.95, 13.65, 12.65], [-1.95, 13.65, 15.41], [3.9, 7.8, 15.41], [3.9, 7.8, 18.17], [-1.95, 13.65, 18.17], [-5.83, 5.83, 20.91], [3.88, 7.81, 21.02], [-3.9, 11.66, 23.72], [-5.82, 5.82, 23.48], [-0.0, 3.9, 7.14], [-5.86, 9.74, 7.28], [-5.85, 9.76, 9.87], [-0.01, 3.9, 9.81], [0.0, 3.9, 12.65], [-5.85, 9.75, 12.65], [-5.85, 9.75, 15.41], [0.0, 3.9, 15.41], [0.0, 3.9, 18.17], [-5.85, 9.75, 18.17], [-5.84, 9.75, 20.93], [-0.04, 3.86, 21.02], [-3.78, 15.46, 23.69], [-5.84, 9.74, 23.48], [-0.0, 7.8, 7.14], [1.95, 5.84, 7.28], [1.95, 5.85, 9.87], [-0.01, 7.81, 9.81], [0.0, 7.8, 12.65], [1.95, 5.85, 12.65], [1.95, 5.85, 15.41], [0.0, 7.8, 15.41], [0.0, 7.8, 18.17], [1.95, 5.85, 18.17], [1.96, 5.84, 20.92], [0.04, 7.83, 21.02], [0.1, 3.99, 23.71], [1.98, 5.83, 23.48], [-0.0, 11.7, 7.14], [1.95, 9.74, 7.28], [-1.95, 1.95, 9.87], [-0.01, 11.71, 9.81], [-3.9, 3.9, 12.65], [1.95, 9.75, 12.65], [1.95, 9.75, 15.41], [-3.9, 3.9, 15.41], [0.0, 11.7, 18.17], [1.95, 9.75, 18.17], [-1.94, 1.94, 20.98], [-3.85, 3.86, 21.03], [-0.12, 7.71, 23.69], [-1.91, 1.91, 24.06], [2.46, 8.49, 36.12], [0.86, 3.34, 36.12], [0.91, 2.98, 33.15], [2.41, 8.84, 33.15], [2.47, 8.54, 30.15], [0.85, 3.23, 30.08], [0.94, 2.97, 27.12], [2.1, 9.49, 26.1], [-4.56, 13.17, 36.12], [-6.16, 8.02, 36.12], [-6.11, 7.66, 33.15], [-4.61, 13.52, 33.15], [-4.59, 13.16, 30.16], [-6.15, 8.02, 30.19], [-6.23, 7.72, 27.26], [-4.66, 13.53, 27.21], [-3.78, 10.05, 36.12], [-1.48, 12.7, 36.12], [-1.43, 12.34, 33.15], [-3.83, 10.4, 33.15], [-3.77, 10.04, 30.2], [-1.5, 12.66, 30.17], [-1.5, 12.5, 27.22], [-3.84, 10.49, 27.3], [-3.0, 6.93, 36.12], [-0.7, 9.58, 36.12], [-0.65, 9.22, 33.15], [-3.05, 7.28, 33.15], [-3.01, 6.96, 30.2], [-0.66, 9.53, 30.08], [-0.84, 9.23, 27.1], [-3.17, 7.31, 27.32], [-2.22, 3.81, 36.12], [0.08, 6.46, 36.12], [0.13, 6.1, 33.15], [-2.27, 4.16, 33.15], [-2.21, 3.78, 30.09], [0.09, 6.47, 30.13], [0.18, 6.25, 27.21], [-2.24, 4.45, 27.19]], "largest_force_eV_per_A": 0.079}, "notes_on_the_results": {"warnings": ["The joined cell has rearranged, moving an atom of Sn in Sn by 1.3 Å, and another search could end elsewhere.", "In the joined cell, through much of the slab of Sn, some distances between neighbours have changed by about 0.3 Å beyond any strain, so it may no longer have the structure that is named."]}, "run_times": ["structure search with the learned potential PET-MAD and D3 (124 atoms): 138 s on 16 vCPUs (AMD EPYC).", "r²SCAN+rVV10 potentials and edges of a bulk crystal in our DFT code (2 atoms): 4 s on 16 vCPUs (AMD EPYC).", "HSE06 band edges of a bulk crystal in our DFT code (2 atoms): 5 s on 16 vCPUs (AMD EPYC).", "r²SCAN+rVV10 relaxation of a slab in our DFT code, 3 runs (40 to 124 atoms): 151 to 796 s each on 16 vCPUs (Intel Xeon).", "r²SCAN+rVV10 single point of a slab in our DFT code, 3 runs (40 to 124 atoms): 71 to 447 s each on 16 vCPUs (Intel Xeon)."]}